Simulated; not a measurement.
{"formula": "AgBi6O4(AsO4)4", "space_group": "P-1", "property": "orbital make-up of the electronic states", "method": {"name": "r²SCAN, with Löwdin's projections of the states", "program": "our DFT code", "known_error": "In our tests on 61 crystals, our DFT code and VASP agreed within 0.05 eV on a centre and 1 point on a share nine times in ten, but another choice of orbitals often changes a share by 10 to 60% of itself, and typically moves a centre by 0.1 eV, or by 0.3 for an early metal's d and 0.7 for a metal's p."}, "notes": ["Our DFT code projects the states on free atoms' orbitals, made orthogonal by Löwdin's method, and our own script averages over energy, so counts and shares are approximate.", "A shell's centre is the mean energy of the middle 80% of its filled states, over all its element's atoms, and its marks are the means around their 10% and 90% points. Its count includes its share of the bonds, so a formally empty shell has one too.", "What a shell has below the lowest energy that is counted, as in the 2s bands of N, O and F, is left out, so its count can be short.", "Energies are from the valence-band top, and states are counted down to −12 eV, or −17 for Bi 6s and As 4s. A shell may have gaps between its marks, so its centre is a mean and needn't be a level. Weight in a distant band can pull a mark far out, and the centre too.", "The shares of the highest filled and the lowest empty state are means over any states that are degenerate with them. Those within 0.3 eV can differ, since a flatter band nearby can outweigh that state.", "The rest of the states lies in shells that aren't named, such as most elements' outer s, or in no orbital, as between the atoms. Most metals' empty p shells aren't projected on, so their neighbours' counts and shares take in part of that weight.", "These states are calculated without spin–orbit coupling, which would split Bi 6p.", "The remaining notes are on the crystal's structure and ground state.", "r²SCAN can choose the wrong magnetic order, or give one to a crystal that really has none."], "caution": "The crystal's structure or ground state is in some doubt; see the notes after the results.", "values": {"filled_shells": {"Ag 4d": {"electrons_per_atom": 9.4, "centre_eV": -2.69, "lower_mark_eV": -4.7, "upper_mark_eV": -1.0}, "Bi 6s": {"electrons_per_atom": 1.8, "centre_eV": -8.05, "lower_mark_eV": -10.3, "upper_mark_eV": -1.0}, "Bi 6p": {"electrons_per_atom": 1.3, "centre_eV": -3.64, "lower_mark_eV": -6.2, "upper_mark_eV": -1.3}, "As 4s": {"electrons_per_atom": 0.5, "centre_eV": -8.66, "lower_mark_eV": -10.1, "upper_mark_eV": -6.9}, "As 4p": {"electrons_per_atom": 1.2, "centre_eV": -5.01, "lower_mark_eV": -6.0, "upper_mark_eV": -2.8}, "O 2p": {"electrons_per_atom": 5.0, "centre_eV": -2.74, "lower_mark_eV": -6.3, "upper_mark_eV": -0.9}}, "shares_within_0.3_eV_of_the_valence_band_top_percent": {"O 2p": 66, "Ag 4d": 23, "Bi 6s": 6, "Bi 6p": 2, "As 4p": 1, "the rest": 3}, "shares_within_0.3_eV_of_the_conduction_band_bottom_percent": {"O 2p": 47, "Ag 4d": 44, "As 4p": 1, "Bi 6s": 1, "Bi 6p": 1, "the rest": 4}, "shares_of_the_highest_filled_state_percent": {"O 2p": 65, "Ag 4d": 25, "Bi 6s": 5, "Bi 6p": 1, "As 4p": 1, "the rest": 2}, "shares_of_the_lowest_empty_state_percent": {"Ag 4d": 45, "O 2p": 44, "Bi 6p": 3, "As 4p": 2, "Bi 6s": 1, "the rest": 5}, "other_spins_edge_below_the_valence_band_top_eV": 0.27, "other_spins_edge_above_the_conduction_band_bottom_eV": 2.87, "top_and_bottom_have_opposite_spins": true}, "structure": {"cell": {"a": 7.044, "b": 7.672, "c": 9.48, "alpha": 105.56, "beta": 95.73, "gamma": 111.47}, "sites": [["Ag", "1a", 0, 0, 0], ["Bi", "2i", 0.1985, 0.7146, 0.6749], ["Bi", "2i", 0.3475, 0.1354, 0.5144], ["Bi", "2i", 0.4275, 0.7819, 0.0697], ["As", "2i", 0.0607, 0.2643, 0.7696], ["As", "2i", 0.3438, 0.393, 0.243], ["O", "2i", 0.0698, 0.8162, 0.4115], ["O", "2i", 0.1062, 0.2162, 0.2363], ["O", "2i", 0.094, 0.8262, 0.117], ["O", "2i", 0.1584, 0.5152, 0.8333], ["O", "2i", 0.2499, 0.1768, 0.7581], ["O", "2i", 0.3491, 0.9059, 0.8914], ["O", "2i", 0.3736, 0.3454, 0.0648], ["O", "2i", 0.3442, 0.6192, 0.313], ["O", "2i", 0.4487, 0.9638, 0.6257], ["O", "2i", 0.4624, 0.6163, 0.6409]], "relaxed_in": "r²SCAN", "starting_structure": "a guess, made by putting other elements into another crystal's structure, and relaxing or resizing it with learned potentials"}, "ground_state": {"method": "r²SCAN", "program": "our DFT code", "energy_above_hull_meV_per_atom": 0, "magnetic_order": "ferromagnetic", "kind_of_order_is_decided_in_this_method": false}, "notes_on_the_results": {"notes": ["The remaining notes are on the crystal's structure and ground state.", "The magnetic order is undecided, since the lowest states are too close to rank with confidence. The spins lie 7.0 Å or more apart and hardly couple, so they would be paramagnetic at all but the lowest temperatures.", "The gap depends on the order: in r²SCAN and on the same k-points, another state, with opposed spins and no net moment, has a gap that is 0.09 eV wider.", "Without a U, the gap in r²SCAN of a compound with moments on an open d shell can be several times too narrow."]}, "run_times": {"this_property": ["Our DFT code, r²SCAN single point with density of states (31 atoms, 100 k-points, 567-point k-mesh for the density of states, spin-polarised): 6.0 min on 16 vCPUs (AMD EPYC)."]}}